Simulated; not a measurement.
{"subject": "Diffusion of Rh's own atoms along the Σ3 (112)[1-10] symmetric tilt boundary of Rh (fcc)", "series": ["Solutes and the host's own atoms diffusing along the Σ3 (112)[1-10] symmetric tilt boundary of Rh (fcc), in which the moving element changes", "Diffusion of the host's own atoms along grain boundaries of Rh (fcc), in which the boundary changes", "Diffusion of the host's own atoms along the Σ3 (112)[1-10] symmetric tilt boundary of metals, in which the host changes"], "method": "Plane-wave PAW r²SCAN, at a cutoff of 450 eV, with no spin–orbit coupling, zero-point energy, tunnelling or entropy. The periodic cell has 128 sites and one defect, 8.5 Å from its images. Its size is fixed, as are the atoms at its second boundary, 12.6 Å away. The perfect crystal's cell has 108 sites, and meshes that are about as dense. A learned potential proposed the defect's forms and the hops between them, some of several atoms at once, within about 4.5 Å of the boundary. An optimiser of ours then relaxed on r²SCAN's forces the forms that might be lowest, and the forms and saddles of the lowest routes, aiming at 0.03 eV/Å, on 5 k-points and with a Gaussian smearing of 0.25 eV. Those runs had no spin. Hops in which atoms pass from site to site in a ring round the cell were left out. Each relaxed hop was traced from end to end, in steps that move no atom by more than about 1 Å, so a short one may have no points but its ends and its top. No frequencies were calculated. Each energy is a single point on 33 k-points, with a search for lower electronic states, extrapolated from a smearing of 0.15 eV. There the program solves a few k-points and interpolates to the rest, and the search's trials take a coarser mesh. The other methods are such single points on r²SCAN's deciding structures, on 33 k-points, scaled to their own volume of Rh: PBEsol (360 eV, lengths × 0.9943) and RPBE (360 eV, lengths × 1.0142). Lengths, charges and moments are r²SCAN's. A route is a chain of hops that carries the defect on without end, at least partly along the named direction, and its migration barrier is its highest point over that defect's lowest form. An activation energy adds the cost of forming that defect, with the host's atoms taken from or given to the perfect crystal.", "known_errors": "In random cases without a gap, a second search, twice as hard and on another potential, changed the easiest direction's value by 0.03 eV on average (2% of the mean value), and by over 0.1 eV in 4 of 32, and the other direction's by 0.02 eV on average (1% of the mean value), and by over 0.1 eV in 3 of 32. In tests, mostly of metals' grain boundaries, a new search in a cell of about twice the area changed the easiest direction's value by 0.15 eV on average (8% of the mean value), and by over 0.1 eV in 7 of 12, and the other direction's by 0.13 eV on average (6% of the mean value), and by over 0.1 eV in 3 of 11. One ordered boundary or interface at 0 K isn't a real one, which is more disordered and has many routes.", "lab_check": "This sort missed its lab check, of activation energies in metals. Differences between guests in one metal were off by 0.41 eV, or 148% of their measured size. Differences between metals' self-diffusion were off by 0.50 eV, or 54% of their measured size. Most guests' measurements are of the triple product, which includes segregation, and were compared with the route's top over the guest in the perfect crystal. The median of three of our higher-energy boundaries stood for a polycrystal. Each was taken in its easiest direction, though a real polycrystal needs the harder ones too.", "clean_boundary": {"method": "r²SCAN", "crystal": "fcc", "sigma": 3, "disorientation_deg": 60.0, "energy_J_m2": 0.969, "excess_volume_A": 0.21, "work_of_separation_J_m2": 4.25, "roomiest_hole_radius_A": 2.03, "roomiest_hole_radius_in_the_bulk_A": 1.9, "repeat_in_coincidence_cells": 1, "found_by": "A search of 2,551 trials on interatomic potentials, ranked by the learned PET-MAD, varied the grains' slide, the boundary's number of atoms and its repeat, at the crystal's composition. r²SCAN relaxed the lowest candidates, and this is the lowest of those that ended soundly, or the simplest that ties with it."}, "in_the_perfect_crystal": [{"defect": "the Rh vacancy", "searched": {"PET-MAD": {"starts": 5, "forms": 1, "paths": 1}, "r²SCAN": {"forms": 1, "paths": 1}}, "forms": [{"form": "A", "emptiest_Rh_site_before_it_was_emptied": {"neighbours_A": {"Rh": [2.69, 2.69, 2.69, 2.69, 2.69, 2.69, 2.69, 2.69, 2.69, 2.69, 2.69, 2.69]}, "next_atom_beyond_those_A": 3.8, "Voronoi_volume_A3": 13.7}, "nearest_atom_to_that_site_now_A": 2.64, "over_the_lowest_form_eV": {"r²SCAN": 0.0}}], "formation_energy_eV": {"r²SCAN": 1.81, "PBEsol": 2.05, "RPBE": 1.69}, "main_hops": [{"hop": 1, "between_forms": ["A", "A"], "atoms_that_move_A": [["Rh", 2.6]], "Rh_at_the_top": {"neighbours_A": {"Rh": [2.46, 2.46, 2.46, 2.46, 2.9, 2.9, 2.9, 2.9]}, "next_atom_beyond_those_A": 3.53, "Voronoi_volume_A3": 17.2, "Bader_charge_e": 0.08}, "top_over_its_two_ends_eV": {"r²SCAN": [1.89, 1.89]}, "top_over_the_lowest_form_eV": {"r²SCAN": 1.89}}], "lowest_route_in_any_direction": {"hops_in_a_repeat": 1, "repeat_A": 2.69, "highest_hop": 1, "migration_barrier_eV": {"r²SCAN": 1.89, "PBEsol": 2.03, "RPBE": 1.74}}}, {"defect": "the Rh interstitial", "searched": {"PET-MAD": {"starts": 40, "forms": 3, "paths": 820}, "r²SCAN": {"forms": 3, "paths": 1, "further_tops_looked_at": 4}}, "forms": [{"form": "A", "Rh_atom_farthest_off_a_site": {"neighbours_A": {"Rh": [2.32, 2.32, 2.32, 2.32, 2.32, 2.32]}, "next_atom_beyond_those_A": 3.26, "Voronoi_volume_A3": 12.1, "from_the_nearest_Rh_site_A": 1.9, "Bader_charge_e": -0.0}, "host_atoms_well_off_their_sites": 1, "over_the_lowest_form_eV": {"r²SCAN": 0.0}}, {"form": "B", "Rh_atom_farthest_off_a_site": {"neighbours_A": {"Rh": [2.17, 2.36, 2.36, 2.37, 2.37, 2.73, 2.86, 2.87, 2.88, 2.88]}, "next_atom_beyond_those_A": 3.76, "Voronoi_volume_A3": 12.3, "from_the_nearest_Rh_site_A": 1.09, "Bader_charge_e": -0.01}, "host_atoms_well_off_their_sites": 2, "over_the_lowest_form_eV": {"r²SCAN": 0.24}}], "formation_energy_eV": {"r²SCAN": 6.5, "PBEsol": 7.09, "RPBE": 6.0}, "main_hops": [{"hop": 1, "between_forms": ["B", "A"], "atoms_that_move_A": [["Rh", 0.82]], "Rh_at_the_top": {"neighbours_A": {"Rh": [2.18, 2.33, 2.34, 2.34, 2.35, 2.58]}, "next_atom_beyond_those_A": 2.95, "Voronoi_volume_A3": 12.1, "Bader_charge_e": -0.0}, "top_over_its_two_ends_eV": {"r²SCAN": [0.02, 0.26]}, "top_over_the_lowest_form_eV": {"r²SCAN": 0.26}}], "lowest_route_in_any_direction": {"hops_in_a_repeat": 2, "repeat_A": 3.8, "highest_hop": 1, "migration_barrier_eV": {"r²SCAN": 0.26, "PBEsol": 0.18, "RPBE": 0.2}}}], "at_the_boundary": [{"defect": "the Rh vacancy", "searched": {"PET-MAD": {"starts": 30, "forms": 7, "paths": 31}, "r²SCAN": {"forms": 7, "paths": 3}}, "forms": [{"form": "A", "emptiest_Rh_site_before_it_was_emptied": {"height_A": 1.35, "neighbours_A": {"Rh": [2.59, 2.59, 2.64, 2.64, 2.64, 2.66, 2.66, 2.67, 2.67, 2.69, 2.69]}, "next_atom_beyond_those_A": 3.71, "Voronoi_volume_A3": 13.8}, "nearest_atom_to_that_site_now_A": 2.48, "over_the_lowest_form_eV": {"r²SCAN": 0.0}}, {"form": "B", "emptiest_Rh_site_before_it_was_emptied": {"height_A": 3.65, "neighbours_A": {"Rh": [2.66, 2.66, 2.66, 2.66, 2.67, 2.67, 2.67, 2.69, 2.69, 2.71, 2.71, 2.77]}, "next_atom_beyond_those_A": 3.73, "Voronoi_volume_A3": 13.7}, "nearest_atom_to_that_site_now_A": 2.57, "over_the_lowest_form_eV": {"r²SCAN": 0.05}}, {"form": "C", "emptiest_Rh_site_before_it_was_emptied": {"height_A": 0.53, "neighbours_A": {"Rh": [2.59, 2.59, 2.64, 2.64, 2.65, 2.65, 2.66, 2.69, 2.69, 2.72]}, "next_atom_beyond_those_A": 3.46, "Voronoi_volume_A3": 14.6}, "nearest_atom_to_that_site_now_A": 2.5, "over_the_lowest_form_eV": {"r²SCAN": 0.09}}, {"form": "D", "emptiest_Rh_site_before_it_was_emptied": {"height_A": 2.81, "neighbours_A": {"Rh": [2.64, 2.65, 2.65, 2.67, 2.69, 2.69, 2.69, 2.69, 2.69, 2.69, 2.71, 2.71]}, "next_atom_beyond_those_A": 3.77, "Voronoi_volume_A3": 13.6}, "nearest_atom_to_that_site_now_A": 2.54, "over_the_lowest_form_eV": {"r²SCAN": 0.15}}, {"form": "E", "emptiest_Rh_site_before_it_was_emptied": {"height_A": 4.33, "neighbours_A": {"Rh": [2.66, 2.66, 2.67, 2.69, 2.69, 2.69, 2.69, 2.69, 2.69, 2.72, 2.72, 2.74]}, "next_atom_beyond_those_A": 3.71, "Voronoi_volume_A3": 13.8}, "nearest_atom_to_that_site_now_A": 2.6, "over_the_lowest_form_eV": {"r²SCAN": 0.16}}, {"form": "F", "emptiest_Rh_site_before_it_was_emptied": {"height_A": 1.97, "neighbours_A": {"Rh": [2.66, 2.67, 2.67, 2.69, 2.69, 2.69, 2.69, 2.72, 2.72, 2.72, 2.77]}, "next_atom_beyond_those_A": 3.74, "Voronoi_volume_A3": 14.8}, "nearest_atom_to_that_site_now_A": 2.63, "over_the_lowest_form_eV": {"r²SCAN": 0.18}}, {"form": "G", "emptiest_Rh_site_before_it_was_emptied": {"height_A": 1.97, "neighbours_A": {"Rh": [2.66, 2.67, 2.67, 2.69, 2.69, 2.69, 2.69, 2.72, 2.72, 2.72, 2.77]}, "next_atom_beyond_those_A": 3.74, "Voronoi_volume_A3": 14.8}, "nearest_atom_to_that_site_now_A": 1.48, "host_atoms_well_off_their_sites": 1, "over_the_lowest_form_eV": {"r²SCAN": 0.87}}], "formation_energy_eV": {"r²SCAN": 1.56, "PBEsol": 1.73, "RPBE": 1.44}, "main_hops": [{"hop": 1, "between_forms": ["C", "F"], "atoms_that_move_A": [["Rh", 2.64]], "Rh_at_the_top": {"height_A": 0.8, "neighbours_A": {"Rh": [2.56, 2.56, 2.57, 2.57, 2.77, 2.78, 2.78]}, "next_atom_beyond_those_A": 3.16, "Voronoi_volume_A3": 17.6, "Bader_charge_e": 0.03}, "top_over_its_two_ends_eV": {"r²SCAN": [0.51, 0.41]}, "top_over_the_lowest_form_eV": {"r²SCAN": 0.59}}, {"hop": 2, "between_forms": ["C", "F"], "atoms_that_move_A": [["Rh", 2.72]], "Rh_at_the_top": {"height_A": 0.22, "neighbours_A": {"Rh": [2.54, 2.55, 2.61, 2.61, 2.64, 2.8, 2.81]}, "next_atom_beyond_those_A": 3.16, "Voronoi_volume_A3": 17.7, "Bader_charge_e": 0.04}, "top_over_its_two_ends_eV": {"r²SCAN": [0.61, 0.51]}, "top_over_the_lowest_form_eV": {"r²SCAN": 0.7}}, {"hop": 3, "between_forms": ["A", "C"], "atoms_that_move_A": [["Rh", 2.45]], "Rh_at_the_top": {"height_A": 0.42, "neighbours_A": {"Rh": [2.45, 2.53, 2.55, 2.58, 2.66, 2.76, 3.0, 3.02]}, "next_atom_beyond_those_A": 3.3, "Voronoi_volume_A3": 17.2, "Bader_charge_e": 0.05}, "top_over_its_two_ends_eV": {"r²SCAN": [0.9, 0.82]}, "top_over_the_lowest_form_eV": {"r²SCAN": 0.9}}], "lowest_route_along_[1-10]": {"hops_in_a_repeat": 2, "repeat_A": {"[1-10]": 2.69, "[11-1]": 0.0}, "highest_hop": 3, "migration_barrier_eV": {"r²SCAN": 0.9, "PBEsol": 0.95, "RPBE": 0.82}}, "lowest_route_along_[11-1]": {"hops_in_a_repeat": 4, "repeat_A": {"[1-10]": 0.0, "[11-1]": 6.58}, "highest_hop": 2, "migration_barrier_eV": {"r²SCAN": 0.7, "PBEsol": 0.74, "RPBE": 0.62}}}, {"defect": "the Rh interstitial", "searched": {"PET-MAD": {"starts": 70, "forms": 5, "paths": 40}, "r²SCAN": {"forms": 5, "paths": 5}}, "forms": [{"form": "A", "Rh_atom_farthest_off_a_site": {"height_A": 0.58, "neighbours_A": {"Rh": [2.34, 2.34, 2.35, 2.48, 2.48, 2.53, 2.53, 2.61, 2.89]}, "next_atom_beyond_those_A": 3.38, "Voronoi_volume_A3": 12.3, "from_the_nearest_Rh_site_A": 1.96, "Bader_charge_e": -0.0}, "host_atoms_well_off_their_sites": 1, "over_the_lowest_form_eV": {"r²SCAN": 0.0}}, {"form": "B", "Rh_atom_farthest_off_a_site": {"height_A": 2.2, "neighbours_A": {"Rh": [2.38, 2.38, 2.38, 2.43, 2.55, 2.8, 2.8]}, "next_atom_beyond_those_A": 3.37, "Voronoi_volume_A3": 14.7, "from_the_nearest_Rh_site_A": 1.37, "Bader_charge_e": 0.06}, "host_atoms_well_off_their_sites": 3, "over_the_lowest_form_eV": {"r²SCAN": 0.32}}, {"form": "C", "Rh_atom_farthest_off_a_site": {"height_A": 0.87, "neighbours_A": {"Rh": [2.3, 2.37, 2.48, 2.57, 2.58, 2.58, 2.61, 2.63, 2.64]}, "next_atom_beyond_those_A": 3.54, "Voronoi_volume_A3": 13.4, "from_the_nearest_Rh_site_A": 1.68, "Bader_charge_e": 0.0}, "host_atoms_well_off_their_sites": 2, "over_the_lowest_form_eV": {"r²SCAN": 0.56}}, {"form": "D", "Rh_atom_farthest_off_a_site": {"height_A": 0.73, "neighbours_A": {"Rh": [2.28, 2.44, 2.46, 2.53, 2.53, 2.77, 2.77, 2.84, 2.84, 2.92, 2.92]}, "next_atom_beyond_those_A": 3.51, "Voronoi_volume_A3": 13.3, "from_the_nearest_Rh_site_A": 1.45, "Bader_charge_e": 0.01}, "host_atoms_well_off_their_sites": 6, "over_the_lowest_form_eV": {"r²SCAN": 1.56}}, {"form": "E", "Rh_atom_farthest_off_a_site": {"height_A": 0.02, "neighbours_A": {"Rh": [2.35, 2.39, 2.45, 2.47, 2.62, 2.72, 2.75, 2.79, 2.84]}, "next_atom_beyond_those_A": 3.36, "Voronoi_volume_A3": 14.0, "from_the_nearest_Rh_site_A": 1.61, "Bader_charge_e": 0.03}, "host_atoms_well_off_their_sites": 3, "over_the_lowest_form_eV": {"r²SCAN": 1.66}}], "formation_energy_eV": {"r²SCAN": 2.86, "PBEsol": 3.08, "RPBE": 2.61}, "main_hops": [{"hop": 1, "between_forms": ["A", "B"], "atoms_that_move_A": [["Rh", 1.19], ["Rh", 1.14], ["Rh", 0.83]], "Rh_at_the_top": {"height_A": 1.22, "neighbours_A": {"Rh": [2.45, 2.48, 2.52, 2.53, 2.66, 2.69, 2.8, 3.0, 3.07]}, "next_atom_beyond_those_A": 3.09, "Voronoi_volume_A3": 15.0, "Bader_charge_e": 0.04}, "top_over_its_two_ends_eV": {"r²SCAN": [0.45, 0.13]}, "top_over_the_lowest_form_eV": {"r²SCAN": 0.45}}, {"hop": 2, "between_forms": ["A", "A"], "atoms_that_move_A": [["Rh", 2.09], ["Rh", 2.01]], "Rh_at_the_top": {"height_A": 0.64, "neighbours_A": {"Rh": [2.26, 2.35, 2.38, 2.51, 2.57, 2.59, 2.66, 2.78]}, "next_atom_beyond_those_A": 3.02, "Voronoi_volume_A3": 13.3, "Bader_charge_e": 0.01}, "top_over_its_two_ends_eV": {"r²SCAN": [0.46, 0.46]}, "top_over_the_lowest_form_eV": {"r²SCAN": 0.46}}], "lowest_route_along_[1-10]": {"hops_in_a_repeat": 2, "repeat_A": {"[1-10]": 5.37, "[11-1]": 0.0}, "highest_hop": 1, "migration_barrier_eV": {"r²SCAN": 0.45, "PBEsol": 0.48, "RPBE": 0.41}}, "lowest_route_along_[11-1]": {"hops_in_a_repeat": 2, "repeat_A": {"[1-10]": 5.37, "[11-1]": 6.58}, "highest_hop": 2, "migration_barrier_eV": {"r²SCAN": 0.46, "PBEsol": 0.48, "RPBE": 0.42}}}], "result": {"in the perfect crystal": {"carried_in_r²SCAN_by": "the Rh vacancy", "activation_energy_eV": {"r²SCAN": 3.7, "PBEsol": 4.07, "RPBE": 3.44}}, "along [1-10]": {"carried_in_r²SCAN_by": "the Rh vacancy", "activation_energy_eV": {"r²SCAN": 2.46, "PBEsol": 2.69, "RPBE": 2.26}}, "along [11-1]": {"carried_in_r²SCAN_by": "the Rh vacancy", "activation_energy_eV": {"r²SCAN": 2.25, "PBEsol": 2.48, "RPBE": 2.06}}, "easiest_direction_less_the_perfect_crystal_eV": {"r²SCAN": -1.45, "PBEsol": -1.6, "RPBE": -1.38}, "agreement": "The methods agree on the sign. In r²SCAN, PBEsol and RPBE the activation energy is lower along the boundary. They span 0.22 eV, or 14% of the largest.", "log10_rates": {"about": "The common logarithm of (kT/h) exp(−E/kT), per second, with that activation energy as E. The prefactor is assumed, and entropies and correlation are left out, so it may be off by a few powers of ten.", "at_100_C": {"easiest direction": {"r²SCAN": -17.5, "PBEsol": -20.6, "RPBE": -14.9, "spread": 5.7}, "perfect crystal": {"r²SCAN": -37.1, "PBEsol": -42.1, "RPBE": -33.6, "spread": 8.5}}, "at_400_C": {"easiest direction": {"r²SCAN": -3.7, "PBEsol": -5.4, "RPBE": -2.3, "spread": 3.1}, "perfect crystal": {"r²SCAN": -14.6, "PBEsol": -17.3, "RPBE": -12.6, "spread": 4.7}}}}, "structures": {"of": "the Rh vacancy, at the boundary, relaxed in r²SCAN", "cell_A": [[5.3749, 6.5829, 0.0], [-5.3749, 6.5829, 0.0], [0.0, 0.0, 25.2378]], "boundary_at_z_A": 12.62, "symbols": "Rh Rh Rh Rh Rh Rh Rh Rh Rh Rh Rh Rh Rh Rh Rh Rh Rh Rh Rh Rh Rh Rh Rh Rh Rh Rh Rh Rh Rh Rh Rh Rh Rh Rh Rh Rh Rh Rh Rh Rh Rh Rh Rh Rh Rh Rh Rh Rh Rh Rh Rh Rh Rh Rh Rh Rh Rh Rh Rh Rh Rh Rh Rh Rh Rh Rh Rh Rh Rh Rh Rh Rh Rh Rh Rh Rh Rh Rh Rh Rh Rh Rh Rh Rh Rh Rh Rh Rh Rh Rh Rh Rh Rh Rh Rh Rh Rh Rh Rh Rh Rh Rh Rh Rh Rh Rh Rh Rh Rh Rh Rh Rh Rh Rh Rh Rh Rh Rh Rh Rh Rh Rh Rh Rh Rh Rh Rh", "lowest_form_A": [[-2.02, 8.16, 0.53], [-0.67, 12.62, 1.35], [-2.02, 10.4, 1.97], [-2.02, 7.1, 23.27], [-0.67, 9.33, 23.89], [-2.02, 11.45, 24.7], [0.67, 1.58, 0.53], [2.02, 6.04, 1.35], [0.67, 3.81, 1.97], [0.67, 0.52, 23.27], [2.02, 2.74, 23.89], [0.67, 4.87, 24.7], [0.67, 8.16, 0.53], [2.02, 12.62, 1.35], [0.67, 10.4, 1.97], [0.67, 7.1, 23.27], [2.02, 9.33, 23.89], [0.67, 11.45, 24.7], [3.36, 8.16, 0.53], [4.7, 12.62, 1.35], [3.36, 10.4, 1.97], [3.36, 7.1, 23.27], [4.7, 9.33, 23.89], [3.36, 11.45, 24.7], [-0.67, 8.23, 2.82], [-2.02, 12.61, 3.65], [-0.67, 10.42, 4.34], [-2.02, 8.23, 5.16], [-0.67, 12.62, 5.97], [-2.02, 10.42, 6.69], [-0.68, 8.24, 7.48], [-2.02, 12.61, 8.32], [-0.69, 10.43, 9.03], [-2.02, 8.28, 9.83], [-0.69, 12.63, 10.66], [-0.7, 8.41, 12.07], [-0.71, 11.52, 13.08], [-2.02, 7.11, 13.91], [-0.67, 9.31, 14.59], [-2.02, 11.48, 15.39], [-0.67, 7.12, 16.23], [-2.02, 9.3, 16.94], [-0.68, 11.5, 17.75], [-2.02, 7.11, 18.55], [-0.67, 9.31, 19.27], [-2.02, 11.51, 20.08], [-0.67, 7.11, 20.89], [-2.02, 9.3, 21.59], [-0.67, 11.52, 22.42], [2.02, 1.65, 2.82], [0.67, 6.02, 3.65], [2.02, 3.84, 4.34], [0.67, 1.65, 5.16], [2.02, 6.04, 5.97], [0.68, 3.84, 6.68], [2.02, 1.66, 7.48], [0.68, 6.05, 8.31], [2.03, 3.85, 9.03], [0.68, 1.66, 9.82], [2.04, 6.04, 10.67], [0.66, 3.84, 11.26], [2.04, 1.83, 12.07], [2.05, 4.93, 13.08], [0.68, 0.51, 13.91], [2.01, 2.73, 14.58], [0.68, 4.9, 15.4], [2.01, 0.53, 16.23], [0.67, 2.72, 16.94], [2.02, 4.91, 17.75], [0.67, 0.52, 18.55], [2.01, 2.73, 19.27], [0.67, 4.92, 20.07], [2.02, 0.53, 20.89], [0.67, 2.72, 21.59], [2.02, 4.93, 22.42], [2.02, 8.23, 2.82], [0.67, 12.61, 3.65], [2.01, 10.42, 4.36], [0.67, 8.23, 5.16], [2.01, 12.63, 5.97], [0.66, 10.42, 6.68], [2.01, 8.23, 7.48], [0.67, 12.63, 8.31], [2.01, 10.45, 8.98], [0.66, 8.24, 9.82], [2.02, 12.68, 10.69], [0.68, 10.43, 11.26], [2.02, 8.31, 12.09], [2.01, 11.56, 13.14], [0.66, 7.09, 13.91], [2.01, 9.32, 14.58], [0.66, 11.49, 15.4], [2.01, 7.11, 16.22], [0.67, 9.3, 16.94], [2.01, 11.5, 17.74], [0.67, 7.11, 18.55], [2.02, 9.31, 19.27], [0.67, 11.51, 20.07], [2.01, 7.11, 20.89], [0.67, 9.3, 21.59], [2.01, 11.52, 22.42], [4.7, 8.23, 2.82], [3.36, 12.6, 3.65], [4.71, 10.42, 4.36], [3.36, 8.23, 5.16], [4.7, 12.63, 5.97], [3.36, 10.44, 6.68], [4.7, 8.23, 7.48], [3.36, 12.64, 8.31], [4.7, 10.45, 8.98], [3.36, 8.23, 9.81], [4.7, 12.68, 10.69], [3.36, 10.43, 11.26], [4.69, 8.31, 12.09], [4.7, 11.56, 13.14], [3.36, 7.07, 13.92], [4.7, 9.32, 14.58], [3.36, 11.5, 15.42], [4.7, 7.11, 16.22], [3.36, 9.3, 16.94], [4.71, 11.5, 17.74], [3.36, 7.11, 18.54], [4.7, 9.31, 19.27], [3.36, 11.51, 20.07], [4.7, 7.11, 20.89], [3.36, 9.3, 21.59], [4.7, 11.52, 22.42]], "top_of_the_easiest_route_A": [[-2.02, 8.16, 0.53], [-0.67, 12.62, 1.35], [-2.02, 10.4, 1.97], [-2.02, 7.1, 23.27], [-0.67, 9.33, 23.89], [-2.02, 11.45, 24.7], [0.67, 1.58, 0.53], [2.02, 6.04, 1.35], [0.67, 3.81, 1.97], [0.67, 0.52, 23.27], [2.02, 2.74, 23.89], [0.67, 4.87, 24.7], [0.67, 8.16, 0.53], [2.02, 12.62, 1.35], [0.67, 10.4, 1.97], [0.67, 7.1, 23.27], [2.02, 9.33, 23.89], [0.67, 11.45, 24.7], [3.36, 8.16, 0.53], [4.7, 12.62, 1.35], [3.36, 10.4, 1.97], [3.36, 7.1, 23.27], [4.7, 9.33, 23.89], [3.36, 11.45, 24.7], [-0.67, 8.23, 2.82], [-2.02, 12.62, 3.65], [-0.67, 10.42, 4.34], [-2.02, 8.24, 5.15], [-0.67, 12.64, 5.97], [-2.02, 10.43, 6.66], [-0.67, 8.24, 7.48], [-2.02, 12.65, 8.3], [-0.67, 10.45, 8.96], [-2.0, 8.25, 9.84], [-0.67, 12.68, 10.66], [-2.02, 10.47, 11.22], [-0.68, 11.54, 13.17], [-2.02, 7.08, 13.97], [-0.68, 8.92, 12.84], [-2.01, 11.47, 15.43], [-0.67, 7.13, 16.24], [-2.0, 9.29, 16.93], [-0.67, 11.49, 17.75], [-2.01, 7.11, 18.57], [-0.67, 9.31, 19.27], [-2.01, 11.5, 20.08], [-0.67, 7.11, 20.89], [-2.02, 9.3, 21.59], [-0.67, 11.51, 22.42], [2.01, 1.65, 2.82], [0.67, 6.03, 3.65], [2.01, 3.84, 4.34], [0.68, 1.66, 5.17], [2.01, 6.05, 5.96], [0.67, 3.85, 6.66], [2.02, 1.66, 7.49], [0.67, 6.07, 8.3], [2.01, 3.87, 8.97], [0.68, 1.67, 9.82], [2.0, 6.1, 10.67], [0.67, 3.86, 11.27], [2.06, 1.75, 12.1], [2.01, 4.99, 13.16], [0.67, 0.51, 13.94], [2.08, 2.74, 14.57], [0.67, 4.9, 15.44], [2.02, 0.53, 16.25], [0.68, 2.72, 16.94], [2.01, 4.91, 17.76], [0.68, 0.52, 18.55], [2.01, 2.72, 19.28], [0.67, 4.92, 20.09], [2.01, 0.53, 20.9], [0.67, 2.72, 21.58], [2.02, 4.93, 22.42], [2.02, 8.23, 2.82], [0.67, 12.62, 3.65], [2.02, 10.42, 4.34], [0.67, 8.24, 5.15], [2.01, 12.63, 5.96], [0.67, 10.43, 6.66], [2.01, 8.24, 7.49], [0.67, 12.65, 8.3], [2.02, 10.45, 8.97], [0.65, 8.25, 9.84], [2.03, 12.68, 10.67], [0.67, 10.47, 11.23], [1.97, 8.33, 12.1], [2.02, 11.57, 13.16], [0.68, 7.08, 13.97], [1.94, 9.33, 14.57], [0.66, 11.47, 15.43], [2.0, 7.12, 16.25], [0.66, 9.29, 16.93], [2.01, 11.49, 17.76], [0.67, 7.11, 18.57], [2.01, 9.31, 19.28], [0.67, 11.5, 20.08], [2.02, 7.11, 20.9], [0.67, 9.3, 21.59], [2.01, 11.51, 22.42], [4.7, 8.23, 2.82], [3.36, 12.61, 3.65], [4.7, 10.42, 4.34], [3.36, 8.24, 5.17], [4.7, 12.64, 5.96], [3.36, 10.44, 6.66], [4.7, 8.26, 7.49], [3.36, 12.65, 8.3], [4.7, 10.46, 8.98], [3.35, 8.25, 9.82], [4.7, 12.68, 10.68], [3.36, 10.44, 11.27], [4.7, 8.32, 12.1], [4.7, 11.55, 13.17], [3.36, 7.1, 13.94], [4.7, 9.32, 14.6], [3.36, 11.48, 15.44], [4.7, 7.11, 16.24], [3.35, 9.3, 16.94], [4.7, 11.5, 17.76], [3.36, 7.1, 18.55], [4.7, 9.32, 19.27], [3.36, 11.5, 20.09], [4.7, 7.11, 20.9], [3.36, 9.3, 21.58], [4.7, 11.51, 22.42]]}, "run_times": ["search for forms and paths on the learned potential PET-MAD, 2 runs (127 to 129 atoms): 213 to 962 s each on 16 vCPUs (AMD EPYC).", "r²SCAN relaxations of forms, paths and saddles in the DFT code, 23 runs (107 to 129 atoms): 332 to 3,207 s each on 8 vCPUs (AMD EPYC, Intel Xeon).", "search for forms and paths on the learned potential PET-MAD, 14 runs (107 to 129 atoms): 3 to 1,868 s each on 8 vCPUs (AMD EPYC, Intel Xeon).", "r²SCAN single point, with a search for lower electronic states, in the DFT code, 17 runs (127 to 129 atoms): 676 to 2,077 s each on 16 vCPUs (AMD EPYC, AMD EPYC 9755, AMD EPYC 9R45, Intel Xeon, Intel Xeon 6975P-C, Intel Xeon Platinum 8375C).", "PBEsol stresses of the perfect crystal, for its lattice, in the DFT code (1 atoms): 6 s on 16 vCPUs (AMD EPYC).", "PBEsol single point, with a search for lower electronic states, in the DFT code, 7 runs (127 to 129 atoms): 385 to 960 s each on 16 vCPUs (AMD EPYC, Intel Xeon).", "RPBE stresses of the perfect crystal, for its lattice, in the DFT code (1 atoms): 5 s on 16 vCPUs (AMD EPYC).", "RPBE single point, with a search for lower electronic states, in the DFT code, 7 runs (127 to 129 atoms): 379 to 788 s each on 16 vCPUs (AMD EPYC, Intel Xeon).", "r²SCAN single point, with a search for lower electronic states, in the DFT code, 5 runs (107 to 128 atoms): 33 to 41 s each on one H200.", "PBEsol single point, with a search for lower electronic states, in the DFT code (128 atoms): 24 s on one H200.", "RPBE single point, with a search for lower electronic states, in the DFT code (128 atoms): 21 s on one H200.", "PBEsol single point, with a search for lower electronic states, in the DFT code, 5 runs (107 to 109 atoms): 139 to 403 s each on 8 vCPUs (AMD EPYC).", "RPBE single point, with a search for lower electronic states, in the DFT code, 5 runs (107 to 109 atoms): 245 to 458 s each on 8 vCPUs (AMD EPYC).", "r²SCAN single point, with a search for lower electronic states, in the DFT code, 2 runs (109 atoms): 35 to 36 s each on one H100."]}